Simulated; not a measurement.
{"material": "I4₁/amd ScVO₄(101) on F-43m GaP(110)", "family": "junctions of semiconductors and insulators", "design": {"substrate": "GaP", "film": "ScVO4", "fit": 1}, "method": "One abrupt interface between two stoichiometric slabs in vacuum, at 0 K, with the film strained to the substrate. Indices are on the axes of each space group's standard setting. Each crystal was relaxed beforehand in r²SCAN+rVV10 in VASP. The learned potential PET-MAD ranked its faces and endings, and with D3 chose the arrangement, and but for magnetic metals and some other magnets set the film's thinning and inner displacements and each slab's far face, which DFT holds as they are. r²SCAN+rVV10 in our DFT code (PAW, 480 eV, dipole correction) relaxed up to 6 Å on each side of the interface, and the same atoms of each slab alone, for up to three pairs of endings. The values are those of the pair with the highest work of separation less the cost of its two cuts, which is the potential's less what the bare slabs gain in DFT. Band edges are those of the unstrained bulk crystals in HSE06, plus any spin–orbit shift from r²SCAN in VASP, lined up by the atoms' potentials in each slab's middle, and followed to the interface along any field there.", "check_against_measurements": {"summary": "The valence offsets were compared with published measurements on 103 pairs, whatever face was measured, and the conduction offsets on 40, many of them derived from measured gaps. They were 0.91 and 0.93 eV off (root mean square). Half of the valence offsets were within 0.38 eV, but 19 missed by over 1 eV, and the worst by 3.9 eV. Sorted afterwards, those with a face that is said to be made neutral by a partly filled plane, or with a warning of a field, did no better than predicting no change, and those with a gap of over 6 eV were about 1.2 eV off. The work and the dipole are unchecked. About a fifth of the library was added after this comparison: most of its magnets, ordered alloys and semimetals, every crystal of over 24 atoms, and those with Pr, Nd or a noble gas.", "properties": {"valence offset": {"bar": "missed, with a mean error in a change of 0.92 eV, against a bar of 0.35 and 1.76 for predicting no change", "least_change_taken_as_resolved": "0.95 eV"}, "conduction offset": {"bar": "missed, with a mean error in a change of 0.70 eV, against a bar of 0.35 and 1.42 for predicting no change", "least_change_taken_as_resolved": "0.95 eV"}}}, "known_limit": "Our DFT code often warns that a k-mesh, which is shifted off Γ, lacks the crystal's symmetry. For 107 bulk crystals with that warning, the HSE06 gaps were within 0.1 eV of VASP's. Its effect on the slabs is untested.", "warnings": ["Nothing tests how far the two crystals would react in time, or whether this interface could be grown. Other faces, endings or oxygen contents can give very different values."], "substrate": {"formula": "GaP", "space_group": "F-43m", "lattice_lengths_A": [5.434, 5.434, 5.434], "face": "(110)", "cells_in_the_ending": 1, "outer_planes_before_relaxing": "GaP, GaP at 1.9 Å", "on_the_relaxed_bare_face": "each element's outermost atom lies at a depth of 0.0 Å for P and 0.6 Å for Ga", "hse06_gap_eV": 2.21, "r2scan_rvv10_gap_without_spin_orbit_coupling_eV": 1.79, "spin_orbit_coupling_included": true, "bare_ionisation_energy_eV": 5.75, "bare_electron_affinity_eV": 3.54}, "film": {"formula": "ScVO4", "space_group": "I4_1/amd", "lattice_lengths_A": [6.775, 6.775, 6.118], "face": "(101)", "cells_in_the_ending": 1, "outer_planes_before_relaxing": "Sc, O₃ at 0.4 Å, VO at 1.1 Å, VO at 2.3 Å", "on_the_relaxed_bare_face": "each element's outermost atom lies at a depth of 0.0 Å for O, 0.3 Å for Sc and 0.8 Å for V", "note": "The lattice lengths are the unstrained crystal's, and the bare levels the strained film's.", "hse06_gap_eV": 4.14, "r2scan_rvv10_gap_without_spin_orbit_coupling_eV": 2.99, "spin_orbit_coupling_included": false, "bare_ionisation_energy_eV": 7.52, "bare_electron_affinity_eV": 3.38}, "fit": "2 cells of ScVO₄(101) on 3 of GaP(110), with [010] along [1-1-2], in 62.6 Å² and 156 atoms; the film is strained by +3.1% and −1.8% in the plane and −1.1% along its normal", "values": {"valence_offset_eV": -2.72, "conduction_offset_eV": -0.79, "work_of_separation_J_per_m2": 0.66, "shortest_distance_across_A": 2.01, "interface_dipole_eV": -0.95, "alignment": "staggered (type II), with the lower conduction edge in ScVO₄ and the higher valence edge in GaP"}, "standard_errors": {}, "definitions": {"valence_offset_eV": "The film's valence edge less the substrate's.", "conduction_offset_eV": "The film's conduction edge less the substrate's.", "work_of_separation_J_per_m2": "The energy to part the interface into two relaxed slabs, with the film still strained.", "shortest_distance_across_A": "The shortest distance between an atom of the substrate and one of the film.", "interface_dipole_eV": "How far joining raises the film's levels against the substrate's, from where a common vacuum level puts them."}, "search": ["the learned potential PET-MAD, with D3's dispersion, relaxed 32 placings, and has a work of separation of 0.65 J/m² for this one", "GaP ends, before relaxing and in one cell of its face, in GaP, GaP at 1.9 Å", "ScVO₄ ends, before relaxing and in one cell of its face, in Sc, O₃ at 0.4 Å, VO at 1.1 Å, VO at 2.3 Å"], "other_endings": [], "bonding": "shortest distance across 2.01 Å (O–Ga, the film's atom first); contacts within 1.17 times their covalent radii and 0.7 Å of both atoms' shortest: O–Ga 3.2 per nm² at 2.01–2.02 Å, Sc–P 4.8 per nm² at 2.67–3.01 Å", "structure": {"cell_A": [[3.843, 5.434, 0.0], [-7.685, 5.434, 0.0], [0.0, 0.0, 50.4]], "symbols": "Ga P Ga P Ga P Ga P Ga P Ga P Ga P Ga P Ga P Ga P Ga P Ga P Ga P Ga P Ga P Ga P Ga P Ga P Ga P Ga P Ga P Ga P Ga P Ga P Ga P Ga P Ga P Ga P Ga P Ga P Sc O O O O V V O O O O Sc Sc O O O O V V O O O O Sc Sc O O O O V V O O O O Sc Sc O O O O V V O O O O Sc Sc O O O O V V O O O O Sc Sc O O O O V V O O O O Sc Sc O O O O V V O O O O Sc Sc O O O O V V O O O O Sc", "substrate_atoms": 60, "positions_from_the_learned_potential_A": [[-1.93, 7.77, 7.76], [-3.85, 6.64, 7.16], [-3.84, 5.44, 9.21], [-5.77, 4.08, 9.3], [-1.92, 8.14, 11.22], [-3.84, 6.77, 11.19], [-3.84, 5.43, 13.12], [-1.92, 9.51, 13.12], [-1.92, 8.15, 15.04], [-3.84, 6.79, 15.04], [-3.84, 5.43, 16.97], [-1.92, 9.51, 16.97], [-1.92, 8.15, 18.89], [-3.84, 6.79, 18.89], [-3.86, 5.41, 20.82], [-1.93, 9.48, 20.79], [-1.92, 8.07, 22.69], [-3.87, 6.74, 22.75], [-3.99, 5.33, 24.67], [-2.0, 9.31, 24.63], [-5.77, 7.77, 7.76], [-0.01, 1.2, 7.16], [-0.0, 0.0, 9.21], [1.92, 4.08, 9.3], [-5.76, 8.14, 11.22], [-0.0, 1.34, 11.19], [0.0, 0.0, 13.12], [1.92, 4.08, 13.12], [1.92, 2.72, 15.04], [0.0, 1.36, 15.04], [0.0, 0.0, 16.97], [1.92, 4.08, 16.97], [1.92, 2.72, 18.89], [0.0, 1.36, 18.89], [-3.84, 10.87, 20.79], [1.92, 4.08, 20.79], [-5.73, 8.14, 22.7], [-0.03, 1.44, 22.67], [-3.84, 10.56, 24.15], [2.01, 3.89, 24.69], [-1.93, 2.34, 7.76], [-0.01, 6.64, 7.16], [-0.0, 5.44, 9.21], [-1.92, 4.08, 9.3], [-1.92, 2.7, 11.22], [-0.0, 6.77, 11.19], [0.0, 5.43, 13.12], [-1.92, 4.08, 13.12], [-1.92, 2.72, 15.04], [0.0, 6.79, 15.04], [0.0, 5.43, 16.97], [-1.92, 4.08, 16.97], [-1.92, 2.72, 18.89], [-0.0, 6.79, 18.89], [0.02, 5.46, 20.85], [-1.91, 4.1, 20.79], [-1.95, 2.84, 22.78], [0.06, 6.8, 22.81], [0.14, 5.35, 24.72], [-1.94, 4.15, 24.72], [-0.48, 1.82, 42.96], [-3.86, 5.87, 43.23], [-1.59, 9.08, 43.24], [-2.3, 3.1, 42.73], [-6.58, 6.13, 42.4], [-5.15, 5.11, 42.43], [-2.2, 3.04, 41.09], [-0.77, 2.03, 40.98], [-4.88, 4.92, 40.76], [-5.5, 7.84, 40.3], [-4.0, 9.98, 40.32], [-6.94, 6.38, 40.0], [-3.89, 4.21, 38.93], [0.4, 2.78, 38.58], [2.72, 6.1, 38.59], [-5.93, 5.67, 38.34], [-2.34, 3.17, 37.79], [-0.96, 2.14, 37.77], [-5.65, 5.48, 36.69], [-4.27, 4.45, 36.66], [-0.68, 1.94, 36.12], [-3.12, 10.27, 35.81], [-5.51, 6.96, 35.85], [-2.76, 3.43, 35.54], [0.38, 1.2, 34.42], [-3.1, 5.23, 34.15], [-0.71, 8.54, 34.12], [-1.69, 2.68, 33.85], [-5.79, 5.61, 33.3], [-4.41, 4.59, 33.28], [-1.42, 2.48, 32.2], [-0.04, 1.46, 32.17], [-4.15, 4.47, 31.61], [-4.74, 7.35, 31.38], [-3.13, 9.38, 31.36], [-6.18, 5.88, 31.07], [-3.09, 3.68, 30.0], [1.11, 2.28, 29.57], [3.6, 5.5, 29.69], [-4.95, 5.42, 29.28], [-1.73, 2.43, 28.98], [-0.24, 1.54, 28.84], [-4.84, 5.0, 27.67], [-3.57, 3.81, 27.66], [-0.32, 1.33, 27.17], [-2.49, 9.82, 27.31], [-4.41, 6.25, 26.39], [-2.04, 2.61, 26.92], [-2.41, 7.25, 42.96], [1.91, 5.87, 43.23], [0.33, 3.65, 43.24], [-4.22, 8.53, 42.73], [-0.82, 6.13, 42.4], [0.61, 5.11, 42.43], [-4.12, 8.47, 41.09], [-2.69, 7.46, 40.98], [0.88, 4.92, 40.76], [0.26, 7.84, 40.3], [-2.08, 4.55, 40.32], [-1.17, 6.38, 40.0], [1.88, 4.21, 38.93], [-1.53, 8.21, 38.58], [-3.05, 6.1, 38.59], [-0.16, 5.67, 38.34], [-4.26, 8.61, 37.79], [-2.88, 7.58, 37.77], [0.11, 5.48, 36.69], [1.49, 4.45, 36.66], [-2.6, 7.38, 36.12], [-1.2, 4.83, 35.81], [0.26, 6.96, 35.85], [-4.68, 8.86, 35.54], [-1.54, 6.63, 34.42], [2.67, 5.23, 34.15], [1.21, 3.1, 34.12], [-3.61, 8.12, 33.85], [-0.03, 5.61, 33.3], [1.35, 4.59, 33.28], [-3.34, 7.92, 32.2], [-1.96, 6.89, 32.17], [1.59, 4.44, 31.6], [1.04, 7.33, 31.4], [-1.25, 3.96, 31.36], [-0.42, 5.87, 31.07], [-5.01, 9.07, 29.98], [-0.82, 7.76, 29.71], [-2.13, 5.5, 29.57], [0.64, 5.36, 29.22], [-3.61, 7.9, 28.91], [-2.09, 7.05, 28.84], [0.87, 4.87, 27.64], [2.32, 3.92, 27.75], [-1.95, 7.06, 27.19], [-0.43, 3.96, 27.2], [0.8, 6.23, 26.39], [-3.77, 8.27, 26.86]], "relaxed_positions_A": [[-1.93, 7.77, 7.76], [-3.85, 6.64, 7.16], [-3.84, 5.44, 9.21], [-5.77, 4.08, 9.3], [-1.92, 8.14, 11.22], [-3.84, 6.77, 11.19], [-3.84, 5.43, 13.12], [-1.92, 9.51, 13.12], [-1.92, 8.15, 15.04], [-3.84, 6.79, 15.04], [-3.84, 5.43, 16.97], [-1.92, 9.51, 16.97], [-1.92, 8.15, 18.89], [-3.84, 6.79, 18.89], [-3.86, 5.41, 20.81], [-1.94, 9.48, 20.81], [-1.94, 8.08, 22.71], [-3.88, 6.73, 22.76], [-4.0, 5.33, 24.68], [-2.03, 9.3, 24.66], [-5.77, 7.77, 7.76], [-0.01, 1.2, 7.16], [-0.0, 0.0, 9.21], [1.92, 4.08, 9.3], [-5.76, 8.14, 11.22], [-0.0, 1.34, 11.19], [0.0, 0.0, 13.12], [1.92, 4.08, 13.12], [1.92, 2.72, 15.04], [0.0, 1.36, 15.04], [0.0, 0.0, 16.97], [1.92, 4.08, 16.97], [1.92, 2.72, 18.89], [0.0, 1.36, 18.89], [-3.85, 10.87, 20.8], [1.92, 4.08, 20.8], [-5.73, 8.15, 22.71], [-0.03, 1.46, 22.69], [-3.85, 10.58, 24.18], [2.0, 3.88, 24.72], [-1.93, 2.34, 7.76], [-0.01, 6.64, 7.16], [-0.0, 5.44, 9.21], [-1.92, 4.08, 9.3], [-1.92, 2.7, 11.22], [-0.0, 6.77, 11.19], [0.0, 5.43, 13.12], [-1.92, 4.08, 13.12], [-1.92, 2.72, 15.04], [0.0, 6.79, 15.04], [0.0, 5.43, 16.97], [-1.92, 4.08, 16.97], [-1.92, 2.72, 18.89], [0.0, 6.79, 18.89], [0.02, 5.46, 20.84], [-1.91, 4.09, 20.8], [-1.96, 2.84, 22.78], [0.04, 6.8, 22.81], [0.14, 5.35, 24.71], [-1.94, 4.16, 24.74], [-0.48, 1.83, 42.93], [-3.85, 5.88, 43.21], [-1.59, 9.1, 43.21], [-2.3, 3.11, 42.7], [-6.58, 6.15, 42.38], [-5.15, 5.13, 42.41], [-2.2, 3.05, 41.07], [-0.77, 2.04, 40.95], [-4.88, 4.93, 40.74], [-5.5, 7.86, 40.28], [-4.0, 9.99, 40.29], [-6.94, 6.4, 39.98], [-3.88, 4.23, 38.91], [0.4, 2.79, 38.56], [2.72, 6.11, 38.56], [-5.93, 5.69, 38.31], [-2.34, 3.19, 37.77], [-0.96, 2.16, 37.74], [-5.65, 5.49, 36.67], [-4.27, 4.47, 36.64], [-0.68, 1.96, 36.1], [-3.12, 10.28, 35.79], [-5.5, 6.97, 35.82], [-2.76, 3.44, 35.52], [0.38, 1.21, 34.4], [-3.1, 5.25, 34.12], [-0.71, 8.55, 34.1], [-1.69, 2.69, 33.82], [-5.79, 5.63, 33.27], [-4.41, 4.6, 33.25], [-1.42, 2.5, 32.17], [-0.04, 1.47, 32.15], [-4.12, 4.47, 31.6], [-4.74, 7.36, 31.36], [-3.11, 9.39, 31.35], [-6.19, 5.9, 31.03], [-3.09, 3.7, 29.96], [1.12, 2.26, 29.56], [3.6, 5.51, 29.67], [-4.92, 5.42, 29.3], [-1.72, 2.43, 28.98], [-0.24, 1.54, 28.8], [-4.83, 5.01, 27.68], [-3.57, 3.81, 27.68], [-0.34, 1.31, 27.14], [-2.49, 9.84, 27.34], [-4.4, 6.26, 26.42], [-2.06, 2.6, 26.9], [-2.4, 7.27, 42.93], [1.91, 5.88, 43.21], [0.34, 3.66, 43.21], [-4.22, 8.55, 42.7], [-0.82, 6.15, 42.38], [0.62, 5.13, 42.41], [-4.12, 8.48, 41.07], [-2.69, 7.48, 40.95], [0.88, 4.93, 40.74], [0.27, 7.86, 40.28], [-2.08, 4.56, 40.29], [-1.17, 6.4, 39.98], [1.88, 4.23, 38.91], [-1.52, 8.22, 38.56], [-3.05, 6.11, 38.56], [-0.16, 5.69, 38.31], [-4.26, 8.62, 37.77], [-2.88, 7.59, 37.74], [0.11, 5.49, 36.67], [1.49, 4.47, 36.64], [-2.6, 7.39, 36.1], [-1.2, 4.85, 35.79], [0.26, 6.97, 35.82], [-4.68, 8.88, 35.52], [-1.54, 6.65, 34.4], [2.67, 5.25, 34.12], [1.21, 3.12, 34.1], [-3.61, 8.13, 33.82], [-0.02, 5.63, 33.27], [1.35, 4.6, 33.25], [-3.34, 7.93, 32.17], [-1.96, 6.91, 32.15], [1.62, 4.44, 31.59], [1.04, 7.33, 31.39], [-1.24, 3.98, 31.34], [-0.43, 5.89, 31.02], [-5.02, 9.07, 29.93], [-0.81, 7.76, 29.71], [-2.11, 5.5, 29.53], [0.67, 5.35, 29.22], [-3.6, 7.91, 28.9], [-2.09, 7.06, 28.8], [0.87, 4.87, 27.63], [2.33, 3.91, 27.75], [-1.92, 7.08, 27.16], [-0.43, 3.94, 27.22], [0.79, 6.23, 26.41], [-3.76, 8.3, 26.81]], "largest_force_eV_per_A": 0.076}, "run_times": ["structure search with the learned potential PET-MAD and D3 (156 atoms): 475 s on 16 vCPUs (AMD EPYC).", "r²SCAN+rVV10 potentials and edges of a bulk crystal in our DFT code, 2 runs (2 to 12 atoms): 3 to 7 s each on 16 vCPUs (AMD EPYC).", "HSE06 band edges of a bulk crystal in our DFT code, 2 runs (2 to 12 atoms): 8 to 10 s each on 16 vCPUs (AMD EPYC, Intel Xeon).", "r²SCAN+rVV10 relaxation of a slab in our DFT code, 3 runs (60 to 156 atoms): 40 to 959 s each on 16 vCPUs (Intel Xeon).", "r²SCAN+rVV10 single point of a slab in our DFT code, 3 runs (60 to 156 atoms): 34 to 137 s each on 16 vCPUs (Intel Xeon)."]}